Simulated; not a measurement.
{"series": "On the (10-14) face of a dichloride of the CdCl₂ type, a metal atom takes 1 THF", "what_changes": "the compound", "about": "These values are gathered from the members' own records, and the series may have further members that aren't given here. A pair of members is compared in the methods that have both. The methods disagree on it if two put it in opposite orders, each by more than any stated margin, and it's otherwise too close to tell if one is within that margin. Signs are counted likewise. A percentage is null where the mean size is within the margin. Agreement between methods doesn't show that they're right.", "quantities": [{"quantity": "the energy to take up the last ligand, in eV", "methods_and_checks": ["A model of a step in thermal atomic layer etching. Materials and reagents are varied systematically, so this pair needn't be a known or workable etch. Each value is the energy of its equation's right side less the left, so a large positive one is a very unfavourable step. What isn't in square brackets is a gas. Each gas is the one written molecule, though some would condense or form dimers, as those of Al and Ga do strongly. Plane-wave PAW DFT, with no zero-point terms. Learned potentials proposed the structures, r²SCAN+rVV10 converged them, and any other method is a single point on those. RPBE has no dispersion term, so can put a state that dispersion binds, as it does a large adsorbed molecule, far too high. This sort of step hasn't been checked against measurements on surfaces. With two or more ligands on the atom, one search alone can miss a far lower form. "], "members": [{"member": "CoCl₂", "note": "[surface] + THF → [Co with 1 THF]. THF is tetrahydrofuran. HSE06-D3(BJ) is less sure here.", "r²SCAN+rVV10": -1.02, "HSE06-D3(BJ)": -0.93, "rev-vdW-DF2": -0.88, "RPBE": -0.17, "ωB97M-V": -1.07}, {"member": "MgCl₂", "note": "[surface] + THF → [Mg with 1 THF]. THF is tetrahydrofuran.", "r²SCAN+rVV10": -1.18, "HSE06-D3(BJ)": -1.15, "rev-vdW-DF2": -1.07, "RPBE": -0.48, "ωB97M-V": -1.23}, {"member": "MnCl₂", "note": "[surface] + THF → [Mn with 1 THF]. THF is tetrahydrofuran.", "r²SCAN+rVV10": -1.05, "HSE06-D3(BJ)": -1.0, "rev-vdW-DF2": -0.92, "RPBE": -0.32, "ωB97M-V": -1.1}, {"member": "NiCl₂", "note": "[surface] + THF → [Ni with 1 THF]. THF is tetrahydrofuran.", "r²SCAN+rVV10": -1.1, "HSE06-D3(BJ)": -1.0, "rev-vdW-DF2": -0.92, "RPBE": -0.14, "ωB97M-V": -1.16}], "agreement": {"margin": 0.03, "all methods but RPBE": {"on_each_member's_sign": {"agree": 4, "disagree": 0}, "on_each_pair's_order": {"agree": 4, "disagree": 0, "too_close_to_tell": 2}}, "all methods": {"on_each_member's_sign": {"agree": 4, "disagree": 0}, "on_each_pair's_order": {"agree": 3, "disagree": 1, "too_close_to_tell": 2}}, "HSE06-D3(BJ) against r²SCAN+rVV10": {"on_each_member's_sign": {"agree": 4, "disagree": 0}, "on_each_pair's_order": {"agree": 4, "disagree": 0, "too_close_to_tell": 2}, "mean_difference": 0.0675, "mean_absolute_difference_as_percent_of_the_mean_size": 6.2, "mean_absolute_difference_in_changes_between_members_as_percent_of_their_mean_size": 47.2}, "rev-vdW-DF2 against r²SCAN+rVV10": {"on_each_member's_sign": {"agree": 4, "disagree": 0}, "on_each_pair's_order": {"agree": 4, "disagree": 0, "too_close_to_tell": 2}, "mean_difference": 0.14, "mean_absolute_difference_as_percent_of_the_mean_size": 12.9, "mean_absolute_difference_in_changes_between_members_as_percent_of_their_mean_size": 41.5}, "ωB97M-V against r²SCAN+rVV10": {"on_each_member's_sign": {"agree": 4, "disagree": 0}, "on_each_pair's_order": {"agree": 5, "disagree": 0, "too_close_to_tell": 1}, "mean_difference": -0.0525, "mean_absolute_difference_as_percent_of_the_mean_size": 4.8, "mean_absolute_difference_in_changes_between_members_as_percent_of_their_mean_size": 5.7}, "RPBE against r²SCAN+rVV10": {"on_each_member's_sign": {"agree": 4, "disagree": 0}, "on_each_pair's_order": {"agree": 3, "disagree": 1, "too_close_to_tell": 2}, "mean_difference": 0.81, "mean_absolute_difference_as_percent_of_the_mean_size": 74.5, "mean_absolute_difference_in_changes_between_members_as_percent_of_their_mean_size": 169.8}}}, {"quantity": "the energy for the atom to leave with its ligands, in eV", "methods_and_checks": ["A model of a step in thermal atomic layer etching. Materials and reagents are varied systematically, so this pair needn't be a known or workable etch. Each value is the energy of its equation's right side less the left, so a large positive one is a very unfavourable step. What isn't in square brackets is a gas. Each gas is the one written molecule, though some would condense or form dimers, as those of Al and Ga do strongly. Plane-wave PAW DFT, with no zero-point terms. Learned potentials proposed the structures, r²SCAN+rVV10 converged them, and any other method is a single point on those. RPBE has no dispersion term, so can put a state that dispersion binds, as it does a large adsorbed molecule, far too high. This sort of step hasn't been checked against measurements on surfaces. With two or more ligands on the atom, one search alone can miss a far lower form. "], "members": [{"member": "CoCl₂", "note": "[Co with 1 THF] → [vacancy] + CoCl₂(THF). HSE06-D3(BJ) is less sure here.", "r²SCAN+rVV10": 2.81, "HSE06-D3(BJ)": 2.96, "rev-vdW-DF2": 2.11, "RPBE": 0.51, "ωB97M-V": 3.15}, {"member": "MgCl₂", "note": "[Mg with 1 THF] → [vacancy] + MgCl₂(THF).", "r²SCAN+rVV10": 3.21, "HSE06-D3(BJ)": 3.31, "rev-vdW-DF2": 2.91, "RPBE": 1.51, "ωB97M-V": 3.28}, {"member": "MnCl₂", "note": "[Mn with 1 THF] → [vacancy] + MnCl₂(THF).", "r²SCAN+rVV10": 2.81, "HSE06-D3(BJ)": 3.01, "rev-vdW-DF2": 2.32, "RPBE": 0.8, "ωB97M-V": 3.1}, {"member": "NiCl₂", "note": "[Ni with 1 THF] → [vacancy] + NiCl₂(THF).", "r²SCAN+rVV10": 3.46, "HSE06-D3(BJ)": 3.29, "rev-vdW-DF2": 2.95, "RPBE": 1.13, "ωB97M-V": 3.53}], "agreement": {"margin": 0.03, "all methods but RPBE": {"on_each_member's_sign": {"agree": 4, "disagree": 0}, "on_each_pair's_order": {"agree": 4, "disagree": 1, "too_close_to_tell": 1}}, "all methods": {"on_each_member's_sign": {"agree": 4, "disagree": 0}, "on_each_pair's_order": {"agree": 4, "disagree": 2}}, "HSE06-D3(BJ) against r²SCAN+rVV10": {"on_each_member's_sign": {"agree": 4, "disagree": 0}, "on_each_pair's_order": {"agree": 4, "disagree": 0, "too_close_to_tell": 2}, "mean_difference": 0.07, "mean_absolute_difference_as_percent_of_the_mean_size": 5.0, "mean_absolute_difference_in_changes_between_members_as_percent_of_their_mean_size": 49.4}, "rev-vdW-DF2 against r²SCAN+rVV10": {"on_each_member's_sign": {"agree": 4, "disagree": 0}, "on_each_pair's_order": {"agree": 5, "disagree": 0, "too_close_to_tell": 1}, "mean_difference": -0.5, "mean_absolute_difference_as_percent_of_the_mean_size": 16.3, "mean_absolute_difference_in_changes_between_members_as_percent_of_their_mean_size": 51.9}, "ωB97M-V against r²SCAN+rVV10": {"on_each_member's_sign": {"agree": 4, "disagree": 0}, "on_each_pair's_order": {"agree": 5, "disagree": 0, "too_close_to_tell": 1}, "mean_difference": 0.192, "mean_absolute_difference_as_percent_of_the_mean_size": 6.3, "mean_absolute_difference_in_changes_between_members_as_percent_of_their_mean_size": 43.8}, "RPBE against r²SCAN+rVV10": {"on_each_member's_sign": {"agree": 4, "disagree": 0}, "on_each_pair's_order": {"agree": 4, "disagree": 1, "too_close_to_tell": 1}, "mean_difference": -2.08, "mean_absolute_difference_as_percent_of_the_mean_size": 67.9, "mean_absolute_difference_in_changes_between_members_as_percent_of_their_mean_size": 92.8}}}, {"quantity": "the energy of the whole removal from this site, in eV", "methods_and_checks": ["A model of a step in thermal atomic layer etching. Materials and reagents are varied systematically, so this pair needn't be a known or workable etch. Each value is the energy of its equation's right side less the left, so a large positive one is a very unfavourable step. What isn't in square brackets is a gas. Each gas is the one written molecule, though some would condense or form dimers, as those of Al and Ga do strongly. Plane-wave PAW DFT, with no zero-point terms. Learned potentials proposed the structures, r²SCAN+rVV10 converged them, and any other method is a single point on those. RPBE has no dispersion term, so can put a state that dispersion binds, as it does a large adsorbed molecule, far too high. This sort of step hasn't been checked against measurements on surfaces. With two or more ligands on the atom, one search alone can miss a far lower form. "], "members": [{"member": "CoCl₂", "note": "[surface] + THF → [vacancy] + CoCl₂(THF). HSE06-D3(BJ) is less sure here.", "r²SCAN+rVV10": 1.8, "HSE06-D3(BJ)": 2.03, "rev-vdW-DF2": 1.23, "RPBE": 0.34, "ωB97M-V": 2.08}, {"member": "MgCl₂", "note": "[surface] + THF → [vacancy] + MgCl₂(THF).", "r²SCAN+rVV10": 2.03, "HSE06-D3(BJ)": 2.16, "rev-vdW-DF2": 1.84, "RPBE": 1.03, "ωB97M-V": 2.06}, {"member": "MnCl₂", "note": "[surface] + THF → [vacancy] + MnCl₂(THF).", "r²SCAN+rVV10": 1.76, "HSE06-D3(BJ)": 2.01, "rev-vdW-DF2": 1.39, "RPBE": 0.48, "ωB97M-V": 2.0}, {"member": "NiCl₂", "note": "[surface] + THF → [vacancy] + NiCl₂(THF).", "r²SCAN+rVV10": 2.36, "HSE06-D3(BJ)": 2.29, "rev-vdW-DF2": 2.03, "RPBE": 1.0, "ωB97M-V": 2.37}], "agreement": {"margin": 0.03, "all methods but RPBE": {"on_each_member's_sign": {"agree": 4, "disagree": 0}, "on_each_pair's_order": {"agree": 4, "disagree": 1, "too_close_to_tell": 1}}, "all methods": {"on_each_member's_sign": {"agree": 4, "disagree": 0}, "on_each_pair's_order": {"agree": 3, "disagree": 1, "too_close_to_tell": 2}}, "HSE06-D3(BJ) against r²SCAN+rVV10": {"on_each_member's_sign": {"agree": 4, "disagree": 0}, "on_each_pair's_order": {"agree": 5, "disagree": 0, "too_close_to_tell": 1}, "mean_difference": 0.135, "mean_absolute_difference_as_percent_of_the_mean_size": 8.6, "mean_absolute_difference_in_changes_between_members_as_percent_of_their_mean_size": 52.2}, "rev-vdW-DF2 against r²SCAN+rVV10": {"on_each_member's_sign": {"agree": 4, "disagree": 0}, "on_each_pair's_order": {"agree": 5, "disagree": 1}, "mean_difference": -0.365, "mean_absolute_difference_as_percent_of_the_mean_size": 18.4, "mean_absolute_difference_in_changes_between_members_as_percent_of_their_mean_size": 58.1}, "ωB97M-V against r²SCAN+rVV10": {"on_each_member's_sign": {"agree": 4, "disagree": 0}, "on_each_pair's_order": {"agree": 5, "disagree": 0, "too_close_to_tell": 1}, "mean_difference": 0.14, "mean_absolute_difference_as_percent_of_the_mean_size": 7.0, "mean_absolute_difference_in_changes_between_members_as_percent_of_their_mean_size": 50.2}, "RPBE against r²SCAN+rVV10": {"on_each_member's_sign": {"agree": 4, "disagree": 0}, "on_each_pair's_order": {"agree": 4, "disagree": 1, "too_close_to_tell": 1}, "mean_difference": -1.27, "mean_absolute_difference_as_percent_of_the_mean_size": 64.2, "mean_absolute_difference_in_changes_between_members_as_percent_of_their_mean_size": 71.9}}}, {"quantity": "the energy of the whole removal from the bulk crystal, in eV", "methods_and_checks": ["A model of a step in thermal atomic layer etching. Materials and reagents are varied systematically, so this pair needn't be a known or workable etch. Each value is the energy of its equation's right side less the left, so a large positive one is a very unfavourable step. What isn't in square brackets is a gas. Each gas is the one written molecule, though some would condense or form dimers, as those of Al and Ga do strongly. Plane-wave PAW DFT, with no zero-point terms. Learned potentials proposed the structures, r²SCAN+rVV10 converged them, and any other method is a single point on those. RPBE has no dispersion term, so can put a state that dispersion binds, as it does a large adsorbed molecule, far too high. This sort of step hasn't been checked against measurements on surfaces. With two or more ligands on the atom, one search alone can miss a far lower form. "], "members": [{"member": "CoCl₂", "note": "[Co's share of the crystal] + THF → CoCl₂(THF).", "r²SCAN+rVV10": 1.25, "HSE06-D3(BJ)": 1.36, "rev-vdW-DF2": 1.0, "RPBE": 0.23, "ωB97M-V": 1.35}, {"member": "MgCl₂", "note": "[Mg's share of the crystal] + THF → MgCl₂(THF).", "r²SCAN+rVV10": 1.35, "HSE06-D3(BJ)": 1.47, "rev-vdW-DF2": 1.19, "RPBE": 0.57, "ωB97M-V": 1.37}, {"member": "MnCl₂", "note": "[Mn's share of the crystal] + THF → MnCl₂(THF).", "r²SCAN+rVV10": 1.24, "HSE06-D3(BJ)": 1.41, "rev-vdW-DF2": 0.98, "RPBE": 0.27, "ωB97M-V": 1.38}, {"member": "NiCl₂", "note": "[Ni's share of the crystal] + THF → NiCl₂(THF).", "r²SCAN+rVV10": 1.55, "HSE06-D3(BJ)": 1.55, "rev-vdW-DF2": 1.31, "RPBE": 0.49, "ωB97M-V": 1.52}], "agreement": {"margin": 0.03, "all methods but RPBE": {"on_each_member's_sign": {"agree": 4, "disagree": 0}, "on_each_pair's_order": {"agree": 3, "disagree": 0, "too_close_to_tell": 3}}, "all methods": {"on_each_member's_sign": {"agree": 4, "disagree": 0}, "on_each_pair's_order": {"agree": 2, "disagree": 1, "too_close_to_tell": 3}}, "HSE06-D3(BJ) against r²SCAN+rVV10": {"on_each_member's_sign": {"agree": 4, "disagree": 0}, "on_each_pair's_order": {"agree": 5, "disagree": 0, "too_close_to_tell": 1}, "mean_difference": 0.1, "mean_absolute_difference_as_percent_of_the_mean_size": 7.4, "mean_absolute_difference_in_changes_between_members_as_percent_of_their_mean_size": 50.5}, "rev-vdW-DF2 against r²SCAN+rVV10": {"on_each_member's_sign": {"agree": 4, "disagree": 0}, "on_each_pair's_order": {"agree": 5, "disagree": 0, "too_close_to_tell": 1}, "mean_difference": -0.228, "mean_absolute_difference_as_percent_of_the_mean_size": 16.9, "mean_absolute_difference_in_changes_between_members_as_percent_of_their_mean_size": 30.1}, "ωB97M-V against r²SCAN+rVV10": {"on_each_member's_sign": {"agree": 4, "disagree": 0}, "on_each_pair's_order": {"agree": 3, "disagree": 0, "too_close_to_tell": 3}, "mean_difference": 0.0575, "mean_absolute_difference_as_percent_of_the_mean_size": 5.4, "mean_absolute_difference_in_changes_between_members_as_percent_of_their_mean_size": 57.3}, "RPBE against r²SCAN+rVV10": {"on_each_member's_sign": {"agree": 4, "disagree": 0}, "on_each_pair's_order": {"agree": 4, "disagree": 1, "too_close_to_tell": 1}, "mean_difference": -0.958, "mean_absolute_difference_as_percent_of_the_mean_size": 71.1, "mean_absolute_difference_in_changes_between_members_as_percent_of_their_mean_size": 86.4}}}]}